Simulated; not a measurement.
{"property": "ideal tensile strength", "host": "W", "host_structure": "bcc", "load": "tension along [1 0 0]", "guest": "Be on 1 of 16 W sites", "cell": "W15Be", "series": ["The ideal strength of bcc W in tension along [1 0 0], with a guest on 1 of 16 W sites", "The ideal strength of bcc W in tension along [1 0 0], by its share of Be on W sites"], "definition": "The crystal is stretched along [1 0 0], which is z, with its atoms and the other five stresses relaxed. The x axis is along [0 1 0]. The guests form an ordered, neutral superlattice, whether or not so much would dissolve. Its planes of guests can set the peak, so a random solution's strength may be quite different. The ideal strength is the first peak of the true stress against the engineering strain, along a path that keeps the cell's periodicity and the symmetry that the load leaves. It is an upper bound for a crystal with no defects, and real ones usually fail far below it.", "method": "r²SCAN, PBEsol and RPBE each relaxed the crystal and followed its own path, in VASP 6.6.1 (a patched build), in a cell of 16 atoms with 432 k-points and Methfessel–Paxton smearing of 0.2 eV. All values are from plane waves to 600 eV and the PAW datasets W_sv_GW and Be. Stresses were corrected for the basis's Pulay stress. An optimiser of ours relaxed whatever the load's symmetry leaves free, until what was left should change the stress by about 1% or 0.02 GPa, though a point, even the peak, can be some 6% high where the crystal is about to give way. The highest point was then nudged, within that symmetry, and relaxed again more tightly. A fall of under 2% or 0.12 GPa isn't counted as a peak. The peak is the highest calculated point, so its strain can be off by half a step, and its stress can be about 2% low. The runs had no spin, and at the highest stress a start from parallel moments found no lower state. With no load, the cell was also relaxed from a shake, which found nothing over 0.015 eV lower. The pure host's path, on its own usual k-mesh, was tested near its highest stress, and further back if it was unstable there. The test took the phonons by finite displacements (Phonopy), at the 32 wavevectors of a supercell of 32 atoms with 216 k-points, and long waves in every direction from the elastic constants under that stress. It misses instabilities at other wavevectors, and any that has healed by that strain. Wavevectors are in the conventional cell's reciprocal vectors. There is no spin–orbit coupling, zero-point motion or temperature.", "known_errors": "Values of this sort haven't been checked against measurements. In a sample of cases, a finer k-mesh with less smearing moved most peaks by under 1%, but several metals' by up to 7%. Where a curve pauses, the mesh can also decide whether that pause counts as the first peak, and so change the value severalfold. Single points in a second code, our DFT code, on the same structures gave most peak stresses within 2%, and all over 1 GPa within 6%. A metal's first slope is less certain than its peak. In tests of a metal with a guest, the finer mesh moved changes from the pure host of under 20% by up to 2 percentage points, so a smaller change means little.", "peak_stress_GPa": {"r2SCAN": 26.7, "PBEsol": 25.1, "RPBE": 22.9}, "agreement": "The methods span 3.8 GPa, or 15% of their mean size.", "strain_at_the_peak_percent": {"r2SCAN": 12.5, "PBEsol": 12.5, "RPBE": 12.5}, "how_the_path_ends": {"r2SCAN, PBEsol and RPBE": "The stress passes through a smooth peak."}, "earlier_instability": "Whether a distortion that the path forbids sets in earlier wasn't tested. In r²SCAN, in the pure host, no tested phonon or long wave is clearly unstable at a strain of 12.5%, where the stress is 96% of its highest.", "pure_host_peak_stress_on_the_same_k_points_GPa": {"r2SCAN": 32.3, "PBEsol": 29.8, "RPBE": 27.4}, "change_from_the_pure_host_percent": {"r2SCAN": -17.3, "PBEsol": -16.0, "RPBE": -16.3}, "agreement_on_the_change": "The methods agree on the sign. They span 1.3 percentage points, or 8% of their mean size.", "unstrained_crystal": {"space_group": "Pm-3m (221)", "conventional_cell_to_which_the_indices_refer_as_a_mean_over_the_supercell": {"r2SCAN": {"a_ang": 3.146}, "PBEsol": {"a_ang": 3.133}, "RPBE": {"a_ang": 3.175}}, "volume_that_the_guest_adds_good_to_about_1_r2SCAN_ang3": -4.9, "structure_r2SCAN": {"cell_ang": [[0.0, 6.293, 0.0], [6.293, 0.0, 0.0], [0.0, 0.0, -6.293]], "atoms_ang": ["W 1.568 4.725 -4.725", "W 4.725 1.568 -4.725", "W 0.000 0.000 -3.146", "W 1.568 1.568 -1.568", "W 3.146 0.000 0.000", "W 0.000 3.146 0.000", "W 1.568 1.568 -4.725", "W 3.146 3.146 -3.146", "W 4.725 1.568 -1.568", "W 1.568 4.725 -1.568", "W 3.146 3.146 0.000", "W 4.725 4.725 -4.725", "W 0.000 3.146 -3.146", "W 3.146 0.000 -3.146", "W 4.725 4.725 -1.568", "Be 0.000 0.000 0.000"]}}, "path_r2SCAN": {"columns": ["strain_percent", "stress_GPa", "energy_meV_per_atom", "volume_change_percent", "strain_along_x_percent", "strain_along_y_percent", "the_W–W_bond_that_stretches_most_ang"], "rows": ["0.0 | 0.01 | 0.0 | 0.0 | 0.0 | 0.0 | 3.136", "1.0 | 3.84 | 1.9 | 0.4 | -0.3 | -0.3 | 3.169", "2.5 | 9.08 | 11.3 | 1.1 | -0.7 | -0.7 | 3.22", "5.0 | 16.7 | 42.2 | 2.1 | -1.4 | -1.4 | 3.303", "7.5 | 22.1 | 88.1 | 3.0 | -2.1 | -2.1 | 3.388", "10.0 | 25.2 | 143.1 | 3.7 | -2.9 | -2.9 | 3.469", "12.5 | 26.7 | 202.3 | 4.1 | -3.8 | -3.8 | 3.54", "15.0 | 26.3 | 261.7 | 4.3 | -4.8 | -4.8 | 3.587", "17.5 | 24.9 | 317.7 | 4.3 | -5.8 | -5.8 | 3.629"]}, "path_PBEsol_strain_percent_and_stress_GPa": "0.0 0.02; 1.0 3.76; 2.5 8.9; 5.0 16.1; 7.5 21.3; 10.0 24.1; 12.5 25.1; 15.0 24.3", "path_RPBE_strain_percent_and_stress_GPa": "0.0 0.0; 1.0 3.4; 2.5 8.03; 5.0 14.7; 7.5 19.4; 10.0 22.0; 12.5 22.9; 15.0 22.2", "at_the_highest_stress_r2SCAN": {"space_group": "P4/mmm (123)", "stresses_xx_yy_zz_yz_xz_xy_GPa_tension_positive": [-0.01, -0.01, 26.7, 0.0, 0.0, 0.0], "bonds_in_the_cell_with_their_lengths_unstrained_and_here_ang": ["4 W–W: 3.14 to 3.54", "2 W–Be: 3.15 to 3.54", "6 W–W: 3.15 to 3.54", "4 W–W: 3.16 to 3.54", "16 W–W: 2.72 to 2.78", "16 W–W: 2.73 to 2.79", "16 W–W: 2.73 to 2.78", "3 more sets", "12 W–W: 3.15 to 3.03", "4 W–Be: 3.15 to 3.03", "8 W–W: 3.14 to 3.00"], "structure": {"cell_ang": [[0.0, 6.054, 0.0], [6.054, 0.0, 0.0], [0.0, 0.0, -7.08]], "atoms_ang": ["W 1.502 4.552 -5.310", "W 4.552 1.502 -5.310", "W 0.000 0.000 -3.540", "W 1.502 1.502 -1.770", "W 3.027 0.000 0.000", "W 0.000 3.027 0.000", "W 1.502 1.502 -5.310", "W 3.027 3.027 -3.540", "W 4.552 1.502 -1.770", "W 1.502 4.552 -1.770", "W 3.027 3.027 0.000", "W 4.552 4.552 -5.310", "W 0.000 3.027 -3.540", "W 3.027 0.000 -3.540", "W 4.552 4.552 -1.770", "Be 0.000 0.000 0.000"]}}, "run_times": ["r²SCAN relaxation of the crystal, in VASP, 2 runs (1 atoms): 32 to 237 s each on 16 vCPUs (AMD EPYC).", "r²SCAN relaxations of the crystal with its guest, in VASP (16 atoms): 1,375 s on 32 vCPUs (AMD EPYC).", "r²SCAN relaxations along the path, in VASP, 3 runs (16 atoms): 926 to 1,540 s each on 32 vCPUs (AMD EPYC, Intel Xeon).", "r²SCAN relaxations along the path, in VASP, 2 runs (1 atoms): 268 to 558 s each on 16 vCPUs (AMD EPYC, Intel Xeon).", "r²SCAN phonons and stiffness of the unstrained crystal, in VASP (32 atoms): 3,227 s on 32 vCPUs (AMD EPYC).", "r²SCAN phonons and stiffness of the strained crystal, in VASP (32 atoms): 3,021 s on 32 vCPUs (AMD EPYC).", "r²SCAN single point at the peak, and a trial of moments, in VASP (16 atoms): 824 s on 32 vCPUs (AMD EPYC).", "PBEsol relaxation of the crystal, in VASP (16 atoms): 208 s on 32 vCPUs (Intel Xeon).", "PBEsol relaxations along the path, in VASP, 2 runs (16 atoms): 442 to 1,218 s each on 32 vCPUs (AMD EPYC, Intel Xeon).", "PBEsol relaxation of the crystal, in VASP (1 atoms): 34 s on 16 vCPUs (Intel Xeon).", "PBEsol relaxations along the path, in VASP (1 atoms): 265 s on 16 vCPUs (AMD EPYC).", "RPBE relaxation of the crystal, in VASP (16 atoms): 306 s on 32 vCPUs (AMD EPYC).", "RPBE relaxations along the path, in VASP, 2 runs (16 atoms): 907 to 1,338 s each on 32 vCPUs (AMD EPYC, Intel Xeon).", "RPBE relaxation of the crystal, in VASP (1 atoms): 74 s on 16 vCPUs (AMD EPYC).", "RPBE relaxations along the path, in VASP (1 atoms): 141 s on 16 vCPUs (Intel Xeon)."]}